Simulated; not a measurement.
{"material": "P3₁21 GeO₂(10-11) on I4₁/a HfGeO₄(001)", "family": "junctions of semiconductors and insulators", "design": {"substrate": "HfGeO4", "film": "GeO2 P3_121", "fit": 1}, "method": "One abrupt interface between two stoichiometric slabs in vacuum, at 0 K, with the film strained to the substrate. Indices are on the axes of each space group's standard setting. Each crystal was relaxed beforehand in r²SCAN+rVV10 in VASP. The learned potential PET-MAD ranked its faces and endings, and with D3 chose the arrangement, and but for magnetic metals and some other magnets set the film's thinning and inner displacements and each slab's far face, which DFT holds as they are. r²SCAN+rVV10 in our DFT code (PAW, 480 eV, dipole correction) relaxed up to 6 Å on each side of the interface, and the same atoms of each slab alone, for up to three pairs of endings. The values are those of the pair with the highest work of separation less the cost of its two cuts, which is the potential's less what the bare slabs gain in DFT. That pair's bare film is then compared, by its shape, with a table, made once beforehand, of the substrates that this library's calculations relaxed for the same cut of its face. Here the most like of them lies clearly above the lowest in a cell that tiles this one, of those with no more paired anions. So the film is also started from that lowest slab, strained to fit, and relaxed and run in the same way as the search's. It ends 0.24 J/m² lower, so the work of separation, the film's bare levels and the dipole are that film's. The field that carries the film's band edges to the interface in the joined cell is still fitted with the search's own film. Band edges are those of the unstrained bulk crystals in HSE06, plus any spin–orbit shift, lined up by the atoms' potentials in each slab's middle, and followed to the interface along any field there. The spin–orbit shifts of HfGeO₄ and GeO₂ are from r²SCAN in VASP.", "check_against_measurements": {"summary": "The valence offsets were compared with published measurements on 103 pairs, whatever face was measured, and the conduction offsets on 40, many of them derived from measured gaps. They were 0.91 and 0.93 eV off (root mean square). Half of the valence offsets were within 0.38 eV, but 19 missed by over 1 eV, and the worst by 3.9 eV. Sorted afterwards, those with a face that is said to be made neutral by a partly filled plane, or with a warning of a field, did no better than predicting no change, and those with a gap of over 6 eV were about 1.2 eV off. The work and the dipole are unchecked. About a fifth of the library was added after this comparison: most of its magnets, ordered alloys and semimetals, every crystal of over 24 atoms, and those with Pr, Nd or a noble gas.", "properties": {"valence offset": {"bar": "missed, with a mean error in a change of 0.92 eV, against a bar of 0.35 and 1.76 for predicting no change", "least_change_taken_as_resolved": "0.95 eV"}, "conduction offset": {"bar": "missed, with a mean error in a change of 0.70 eV, against a bar of 0.35 and 1.42 for predicting no change", "least_change_taken_as_resolved": "0.95 eV"}}}, "known_limit": "Our DFT code often warns that a k-mesh, which is shifted off Γ, lacks the crystal's symmetry. For 107 bulk crystals with that warning, the HSE06 gaps were within 0.1 eV of VASP's. Its effect on the slabs is untested.", "warnings": ["Nothing tests how far the two crystals would react in time, or whether this interface could be grown. Other faces, endings or oxygen contents can give very different values."], "caution": "Some of these results are doubtful; see the notes after them.", "substrate": {"formula": "HfGeO4", "space_group": "I4_1/a", "lattice_lengths_A": [4.846, 4.846, 10.453], "face": "(001)", "cells_in_the_ending": 1, "outer_planes_before_relaxing": "O₂, HfGe at 0.9 Å, O₂ at 1.7 Å, O₂ at 2.6 Å", "on_the_relaxed_bare_face": "each element's outermost atom lies at a depth of 0.0 Å for O, 0.7 Å for Ge and 1.0 Å for Hf", "hse06_gap_eV": 6.2, "r2scan_rvv10_gap_without_spin_orbit_coupling_eV": 5.04, "spin_orbit_coupling_included": true, "bare_ionisation_energy_eV": 8.93, "bare_electron_affinity_eV": 2.73}, "film": {"formula": "GeO2", "space_group": "P3_121", "lattice_lengths_A": [4.927, 4.927, 5.651], "face": "(10-11)", "cells_in_the_ending": 1, "outer_planes_before_relaxing": "O, GeO at 0.9 Å, GeO₂ at 1.3 Å, GeO at 1.8 Å", "on_the_relaxed_bare_face": "each element's outermost atom lies at a depth of 0.0 Å for O and 1.1 Å for Ge", "note": "The lattice lengths are the unstrained crystal's, and the bare levels the strained film's.", "hse06_gap_eV": 5.43, "r2scan_rvv10_gap_without_spin_orbit_coupling_eV": 4.14, "spin_orbit_coupling_included": true, "bare_ionisation_energy_eV": 9.45, "bare_electron_affinity_eV": 4.02}, "fit": "2 cells of GeO₂(10-11) on 3 of HfGeO₄(001), with [1-210] along [100], in 70.4 Å² and 234 atoms; the film is strained by +2.6% and −1.7% in the plane and +0.1% along its normal", "values": {"valence_offset_eV": 0.08, "conduction_offset_eV": -0.69, "work_of_separation_J_per_m2": 1.34, "shortest_distance_across_A": 1.84, "interface_dipole_eV": 0.59, "alignment": "between types I and II, as the two valence edges are nearly level"}, "standard_errors": {}, "definitions": {"valence_offset_eV": "The film's valence edge less the substrate's.", "conduction_offset_eV": "The film's conduction edge less the substrate's.", "work_of_separation_J_per_m2": "The energy to part the interface into two relaxed slabs, with the film still strained.", "shortest_distance_across_A": "The shortest distance between an atom of the substrate and one of the film.", "interface_dipole_eV": "How far joining raises the film's levels against the substrate's, from where a common vacuum level puts them."}, "search": ["the learned potential PET-MAD, with D3's dispersion, relaxed 32 placings, and has a work of separation of 1.44 J/m² for this one, against its own bare slabs", "HfGeO₄ ends, before relaxing and in one cell of its face, in O₂, HfGe at 0.9 Å, O₂ at 1.7 Å, O₂ at 2.6 Å", "GeO₂ ends, before relaxing and in one cell of its face, in O, GeO at 0.9 Å, GeO₂ at 1.3 Å, GeO at 1.8 Å", "GeO₂ is chiral, and the search may have laid it in either hand"], "other_endings": [], "bonding": "shortest distance across 1.84 Å (Ge–O, the film's atom first); contacts within 1.17 times their covalent radii and 0.7 Å of both atoms' shortest: Ge–O 5.7 per nm² at 1.84–1.98 Å, O–Ge 2.8 per nm² at 1.93–2.14 Å, O–Hf 4.3 per nm² at 2.03–2.24 Å", "structure": {"cell_A": [[4.846, 0.0, 0.0], [0.0, 14.537, 0.0], [0.0, 0.0, 51.2]], "symbols": "O O Hf Ge O O O O Hf Ge O O O O Hf Ge O O O O Hf Ge O O O O Hf Ge O O O O Hf Ge O O O O Hf Ge O O O O Hf Ge O O O O Hf Ge O O O O Hf Ge O O O O Hf Ge O O O O Hf Ge O O O O Hf Ge O O O O Hf Ge O O O O Hf Ge O O O O Hf Ge O O O O Hf Ge O O O O Hf Ge O O O O Hf Ge O O O O Hf Ge O O O O Hf Ge O O O O Ge O Ge O Ge O O O O Ge O Ge O Ge O O O O Ge O Ge O Ge O O O O Ge O Ge O Ge O O O O Ge O Ge O Ge O O O O Ge O Ge O Ge O O O O Ge O Ge O Ge O O O O Ge O Ge O Ge O O O O Ge O Ge O Ge O O O O Ge O Ge O Ge O O O O Ge O Ge O Ge O O O O Ge O Ge O Ge O O", "substrate_atoms": 126, "positions_from_the_learned_potential_A": [[3.8, 3.6, 6.86], [1.05, 1.24, 6.86], [2.42, 2.42, 7.84], [0.0, 14.53, 7.58], [3.6, 0.88, 8.53], [1.24, 3.97, 8.53], [1.32, 1.58, 9.56], [3.52, 3.27, 9.56], [2.42, 14.54, 10.37], [4.85, 2.42, 10.37], [0.84, 3.73, 11.22], [4.0, 1.12, 11.22], [1.58, 1.12, 12.14], [3.26, 3.72, 12.14], [0.0, 0.0, 13.0], [2.42, 2.42, 13.0], [1.12, 3.26, 13.86], [3.72, 1.58, 13.86], [3.72, 4.01, 14.75], [1.12, 0.84, 14.75], [0.0, 2.42, 15.61], [2.42, 0.0, 15.61], [3.26, 1.3, 16.48], [1.58, 3.54, 16.48], [4.01, 3.54, 17.36], [0.84, 1.3, 17.36], [2.42, 2.42, 18.23], [0.0, 0.0, 18.23], [3.54, 0.83, 19.07], [1.3, 4.01, 19.09], [1.33, 1.6, 20.01], [3.57, 3.27, 19.95], [2.44, 0.0, 20.83], [0.01, 2.45, 20.82], [0.91, 3.68, 21.71], [4.07, 1.08, 21.62], [1.71, 1.13, 22.78], [3.32, 3.72, 22.51], [4.79, 0.11, 23.41], [2.59, 2.44, 23.63], [1.68, 3.78, 24.38], [4.2, 1.94, 24.1], [3.8, 8.45, 6.86], [1.05, 6.09, 6.86], [2.42, 7.27, 7.84], [0.0, 4.84, 7.58], [3.6, 5.72, 8.53], [1.24, 8.81, 8.53], [1.32, 6.42, 9.56], [3.52, 8.11, 9.56], [2.42, 4.84, 10.37], [4.85, 7.27, 10.37], [0.84, 8.58, 11.22], [4.0, 5.96, 11.22], [1.58, 5.97, 12.14], [3.26, 8.57, 12.14], [0.0, 4.85, 13.0], [2.42, 7.27, 13.0], [1.12, 8.11, 13.86], [3.72, 6.43, 13.86], [3.72, 8.85, 14.75], [1.12, 5.68, 14.75], [0.0, 7.27, 15.61], [2.42, 4.85, 15.61], [3.26, 6.15, 16.48], [1.58, 8.39, 16.48], [4.01, 8.39, 17.36], [0.84, 6.15, 17.36], [2.42, 7.27, 18.23], [0.0, 4.85, 18.23], [3.55, 5.69, 19.08], [1.29, 8.86, 19.1], [1.32, 6.45, 20.0], [3.53, 8.11, 20.02], [2.46, 4.86, 20.85], [0.0, 7.26, 20.86], [0.79, 8.6, 21.71], [4.04, 5.94, 21.68], [1.56, 6.03, 22.66], [3.22, 8.48, 22.75], [0.07, 4.71, 23.38], [2.36, 7.2, 23.71], [1.18, 8.45, 24.37], [3.84, 6.28, 24.29], [3.8, 13.3, 6.86], [1.05, 10.93, 6.86], [2.42, 12.11, 7.84], [0.0, 9.69, 7.58], [3.6, 10.57, 8.53], [1.24, 13.66, 8.53], [1.32, 11.27, 9.56], [3.52, 12.96, 9.56], [2.42, 9.69, 10.37], [4.85, 12.11, 10.37], [0.84, 13.42, 11.22], [4.0, 10.81, 11.22], [1.58, 10.81, 12.14], [3.26, 13.42, 12.14], [0.0, 9.69, 13.0], [2.42, 12.11, 13.0], [1.12, 12.95, 13.86], [3.72, 11.28, 13.86], [3.72, 13.7, 14.75], [1.12, 10.53, 14.75], [0.0, 12.11, 15.61], [2.42, 9.69, 15.61], [3.26, 10.99, 16.48], [1.58, 13.24, 16.48], [4.01, 13.24, 17.36], [0.84, 10.99, 17.36], [2.42, 12.11, 18.23], [0.0, 9.69, 18.23], [3.53, 10.52, 19.08], [1.29, 13.7, 19.1], [1.29, 11.27, 20.01], [3.55, 12.96, 19.97], [2.38, 9.67, 20.85], [4.84, 12.14, 20.85], [0.88, 13.4, 21.73], [3.95, 10.83, 21.67], [1.53, 10.84, 22.68], [3.3, 13.41, 22.54], [4.72, 9.72, 23.39], [2.47, 12.14, 23.43], [1.21, 13.05, 24.38], [3.75, 11.3, 24.27], [1.49, 0.22, 44.34], [4.44, 12.59, 43.58], [3.95, 2.19, 42.23], [2.31, 10.78, 43.0], [0.62, 14.0, 43.16], [4.71, 9.75, 42.49], [3.92, 11.33, 42.57], [4.34, 0.54, 42.16], [1.46, 13.33, 41.7], [3.91, 11.77, 40.86], [1.85, 9.8, 40.26], [1.23, 13.87, 40.09], [2.03, 0.89, 39.77], [2.82, 11.27, 39.63], [4.49, 14.18, 39.43], [3.65, 1.13, 39.21], [1.76, 12.53, 39.09], [3.78, 10.78, 38.28], [3.79, 1.64, 37.55], [1.75, 14.44, 36.75], [3.59, 11.24, 36.6], [4.36, 12.79, 36.29], [2.74, 1.26, 36.21], [1.94, 11.54, 36.15], [1.17, 13.08, 35.83], [4.18, 9.89, 35.68], [3.78, 0.88, 34.87], [1.36, 13.54, 34.15], [4.17, 11.81, 33.34], [3.59, 1.34, 33.19], [1.94, 10.15, 32.88], [0.31, 13.16, 32.8], [1.94, 1.63, 32.74], [3.59, 10.44, 32.42], [4.18, 14.51, 32.27], [1.36, 12.77, 31.46], [3.79, 10.9, 30.74], [4.14, 2.0, 30.07], [1.18, 13.28, 29.81], [1.94, 0.31, 29.66], [2.7, 10.51, 29.43], [4.37, 13.59, 29.41], [3.59, 0.6, 29.19], [1.77, 11.91, 28.89], [3.57, 9.91, 28.06], [3.66, 1.07, 27.51], [1.58, 13.84, 26.96], [3.44, 10.55, 26.43], [4.26, 12.08, 26.76], [2.76, 0.39, 26.23], [1.77, 10.94, 26.0], [0.94, 12.49, 26.1], [1.82, 1.72, 25.49], [3.76, 14.12, 25.08], [3.91, 7.49, 44.34], [2.02, 5.32, 43.58], [1.53, 9.46, 42.23], [4.74, 3.51, 43.0], [3.04, 6.73, 43.16], [2.28, 2.48, 42.49], [1.5, 4.06, 42.57], [1.92, 7.81, 42.16], [3.88, 6.06, 41.7], [1.49, 4.5, 40.86], [4.27, 2.53, 40.26], [3.65, 6.61, 40.09], [4.46, 8.16, 39.77], [0.4, 4.0, 39.63], [2.07, 6.91, 39.43], [1.23, 8.4, 39.21], [4.18, 5.26, 39.09], [1.36, 3.52, 38.28], [1.36, 8.91, 37.55], [4.17, 7.18, 36.75], [1.17, 3.98, 36.6], [1.94, 5.52, 36.29], [0.31, 8.53, 36.21], [4.36, 4.27, 36.15], [3.59, 5.81, 35.83], [1.76, 2.62, 35.68], [1.36, 8.14, 34.87], [3.79, 6.27, 34.15], [1.75, 4.54, 33.34], [1.17, 8.6, 33.19], [4.36, 2.88, 32.88], [2.74, 5.89, 32.8], [4.36, 8.9, 32.74], [1.17, 3.17, 32.42], [1.76, 7.25, 32.27], [3.78, 5.5, 31.46], [1.36, 3.63, 30.74], [1.69, 9.22, 30.04], [3.64, 6.04, 29.81], [4.42, 7.59, 29.63], [0.3, 3.27, 29.37], [2.01, 6.36, 29.28], [1.18, 7.88, 29.04], [4.3, 4.73, 28.89], [0.85, 2.62, 27.84], [1.35, 8.46, 27.38], [4.2, 6.76, 26.87], [1.16, 3.35, 26.23], [2.31, 4.47, 26.95], [0.51, 7.79, 26.01], [4.53, 4.25, 25.52], [3.29, 5.55, 26.01], [4.1, 9.17, 25.49], [1.73, 6.46, 25.38]], "relaxed_positions_A": [[3.8, 3.6, 6.86], [1.05, 1.24, 6.86], [2.42, 2.42, 7.84], [0.0, 14.53, 7.58], [3.6, 0.88, 8.53], [1.24, 3.97, 8.53], [1.32, 1.58, 9.56], [3.52, 3.27, 9.56], [2.42, 14.54, 10.37], [4.85, 2.42, 10.37], [0.84, 3.73, 11.22], [4.0, 1.12, 11.22], [1.58, 1.12, 12.14], [3.26, 3.72, 12.14], [0.0, 0.0, 13.0], [2.42, 2.42, 13.0], [1.12, 3.26, 13.86], [3.72, 1.58, 13.86], [3.72, 4.01, 14.75], [1.12, 0.84, 14.75], [0.0, 2.42, 15.61], [2.42, 0.0, 15.61], [3.26, 1.3, 16.48], [1.58, 3.54, 16.48], [4.01, 3.54, 17.36], [0.84, 1.3, 17.36], [2.42, 2.42, 18.23], [0.0, 0.0, 18.23], [3.54, 0.84, 19.07], [1.3, 4.01, 19.09], [1.33, 1.59, 20.0], [3.57, 3.28, 19.95], [2.44, 0.01, 20.84], [0.01, 2.45, 20.82], [0.91, 3.68, 21.71], [4.07, 1.08, 21.62], [1.72, 1.13, 22.78], [3.32, 3.72, 22.52], [4.8, 0.12, 23.43], [2.59, 2.44, 23.64], [1.68, 3.78, 24.39], [4.2, 1.94, 24.1], [3.8, 8.45, 6.86], [1.05, 6.09, 6.86], [2.42, 7.27, 7.84], [0.0, 4.84, 7.58], [3.6, 5.72, 8.53], [1.24, 8.81, 8.53], [1.32, 6.42, 9.56], [3.52, 8.11, 9.56], [2.42, 4.84, 10.37], [4.85, 7.27, 10.37], [0.84, 8.58, 11.22], [4.0, 5.96, 11.22], [1.58, 5.97, 12.14], [3.26, 8.57, 12.14], [0.0, 4.85, 13.0], [2.42, 7.27, 13.0], [1.12, 8.11, 13.86], [3.72, 6.43, 13.86], [3.72, 8.85, 14.75], [1.12, 5.68, 14.75], [0.0, 7.27, 15.61], [2.42, 4.85, 15.61], [3.26, 6.15, 16.48], [1.58, 8.39, 16.48], [4.01, 8.39, 17.36], [0.84, 6.15, 17.36], [2.42, 7.27, 18.23], [0.0, 4.85, 18.23], [3.55, 5.69, 19.08], [1.3, 8.86, 19.09], [1.31, 6.44, 20.0], [3.53, 8.11, 20.02], [2.46, 4.86, 20.86], [0.0, 7.26, 20.86], [0.79, 8.6, 21.71], [4.04, 5.94, 21.68], [1.56, 6.03, 22.66], [3.23, 8.48, 22.75], [0.08, 4.72, 23.39], [2.36, 7.2, 23.72], [1.18, 8.45, 24.37], [3.84, 6.27, 24.29], [3.8, 13.3, 6.86], [1.05, 10.93, 6.86], [2.42, 12.11, 7.84], [0.0, 9.69, 7.58], [3.6, 10.57, 8.53], [1.24, 13.66, 8.53], [1.32, 11.27, 9.56], [3.52, 12.96, 9.56], [2.42, 9.69, 10.37], [4.85, 12.11, 10.37], [0.84, 13.42, 11.22], [4.0, 10.81, 11.22], [1.58, 10.81, 12.14], [3.26, 13.42, 12.14], [0.0, 9.69, 13.0], [2.42, 12.11, 13.0], [1.12, 12.95, 13.86], [3.72, 11.28, 13.86], [3.72, 13.7, 14.75], [1.12, 10.53, 14.75], [0.0, 12.11, 15.61], [2.42, 9.69, 15.61], [3.26, 10.99, 16.48], [1.58, 13.24, 16.48], [4.01, 13.24, 17.36], [0.84, 10.99, 17.36], [2.42, 12.11, 18.23], [0.0, 9.69, 18.23], [3.53, 10.52, 19.08], [1.3, 13.7, 19.1], [1.29, 11.27, 20.01], [3.56, 12.96, 19.97], [2.38, 9.67, 20.86], [4.84, 12.14, 20.86], [0.88, 13.4, 21.74], [3.95, 10.83, 21.67], [1.53, 10.84, 22.69], [3.3, 13.41, 22.54], [4.72, 9.72, 23.41], [2.46, 12.15, 23.43], [1.21, 13.05, 24.39], [3.74, 11.29, 24.27], [1.51, 0.22, 44.32], [4.46, 12.59, 43.57], [3.97, 2.18, 42.21], [2.33, 10.78, 42.98], [0.64, 14.0, 43.15], [4.73, 9.75, 42.47], [3.94, 11.32, 42.56], [4.36, 0.53, 42.15], [1.48, 13.32, 41.69], [3.93, 11.77, 40.84], [1.87, 9.8, 40.24], [1.25, 13.87, 40.08], [2.05, 0.89, 39.76], [2.84, 11.27, 39.62], [4.51, 14.17, 39.41], [3.67, 1.13, 39.19], [1.78, 12.52, 39.07], [3.8, 10.78, 38.27], [3.81, 1.64, 37.54], [1.77, 14.44, 36.74], [3.61, 11.24, 36.59], [4.38, 12.78, 36.27], [2.75, 1.26, 36.2], [1.96, 11.54, 36.13], [1.19, 13.08, 35.81], [4.2, 9.88, 35.66], [3.8, 0.87, 34.86], [1.38, 13.53, 34.13], [4.19, 11.8, 33.33], [3.61, 1.33, 33.18], [1.96, 10.14, 32.86], [0.33, 13.15, 32.79], [1.96, 1.63, 32.72], [3.61, 10.44, 32.4], [4.2, 14.51, 32.25], [1.38, 12.77, 31.45], [3.81, 10.89, 30.72], [4.14, 2.0, 30.07], [1.19, 13.28, 29.8], [1.94, 0.31, 29.65], [2.7, 10.52, 29.44], [4.37, 13.58, 29.39], [3.6, 0.6, 29.2], [1.77, 11.9, 28.87], [3.57, 9.9, 28.07], [3.66, 1.07, 27.51], [1.57, 13.83, 26.97], [3.43, 10.53, 26.44], [4.24, 12.08, 26.75], [2.75, 0.39, 26.24], [1.76, 10.93, 25.99], [0.93, 12.48, 26.11], [1.8, 1.7, 25.48], [3.75, 14.12, 25.08], [3.93, 7.49, 44.32], [2.04, 5.32, 43.57], [1.55, 9.45, 42.21], [4.76, 3.51, 42.98], [3.06, 6.73, 43.15], [2.3, 2.48, 42.47], [1.52, 4.06, 42.56], [1.94, 7.8, 42.15], [3.9, 6.06, 41.69], [1.51, 4.5, 40.84], [4.29, 2.53, 40.24], [3.67, 6.6, 40.08], [4.47, 8.15, 39.76], [0.42, 4.0, 39.62], [2.09, 6.91, 39.41], [1.25, 8.4, 39.19], [4.2, 5.26, 39.07], [1.38, 3.51, 38.27], [1.38, 8.91, 37.54], [4.19, 7.17, 36.74], [1.19, 3.97, 36.59], [1.96, 5.51, 36.27], [0.33, 8.53, 36.2], [4.38, 4.27, 36.13], [3.61, 5.81, 35.81], [1.78, 2.62, 35.66], [1.38, 8.14, 34.86], [3.81, 6.27, 34.13], [1.77, 4.53, 33.33], [1.19, 8.6, 33.18], [4.38, 2.87, 32.86], [2.75, 5.89, 32.79], [4.38, 8.9, 32.72], [1.19, 3.17, 32.4], [1.78, 7.24, 32.25], [3.8, 5.5, 31.45], [1.38, 3.63, 30.72], [1.69, 9.23, 30.04], [3.65, 6.04, 29.8], [4.42, 7.59, 29.62], [0.3, 3.27, 29.37], [2.01, 6.35, 29.27], [1.19, 7.88, 29.05], [4.3, 4.72, 28.87], [0.86, 2.61, 27.84], [1.36, 8.44, 27.38], [4.18, 6.76, 26.87], [1.14, 3.34, 26.24], [2.3, 4.45, 26.95], [0.51, 7.78, 26.02], [4.52, 4.24, 25.52], [3.27, 5.54, 26.02], [4.1, 9.17, 25.49], [1.72, 6.45, 25.38]], "largest_force_eV_per_A": 0.049}, "notes_on_the_results": {"warnings": ["Alone, the slab of GeO₂ has states deep in its gap, as a face that isn't fully reconstructed does. Its bare levels, the dipole and the work may therefore be far from a real surface's, and so may the line-up where the crystals hardly bond.", "The joined cell has rearranged, moving an atom of O in GeO₂ by 1.3 Å, and another search could end elsewhere.", "Alone, the slab of GeO₂ has rearranged, moving an atom of O by 2.0 Å. Its bare levels are that slab's, and the work is measured against it.", "The joined cell is the search's own, and wasn't started again from the lower bare film, so it may not be the lowest. A lower one would have a higher work, and could have another line-up and dipole.", "The comparison with measurements had each search's own bare slabs and joined cell, so it doesn't test a work that is found this way.", "The comparison with measurements had no search of the whole zone, and took every spin–orbit shift from r²SCAN, so it doesn't test how the edges of HfGeO₄ are found here."]}, "run_times": ["structure search with the learned potential PET-MAD and D3 (234 atoms): 831 s on 16 vCPUs (AMD EPYC).", "r²SCAN+rVV10 potentials and edges of a bulk crystal in our DFT code, 2 runs (9 to 12 atoms): 4 to 6 s each on 16 vCPUs (AMD EPYC).", "HSE06 band edges of a bulk crystal in our DFT code, 2 runs (9 to 12 atoms): 9 to 11 s each on 16 vCPUs (AMD EPYC).", "r²SCAN+rVV10 relaxation of a slab in our DFT code, 3 runs (108 to 234 atoms): 249 to 1,474 s each on 16 vCPUs (Intel Xeon).", "r²SCAN+rVV10 single point of a slab in our DFT code, 3 runs (108 to 234 atoms): 189 to 806 s each on 16 vCPUs (Intel Xeon).", "r²SCAN+rVV10 relaxation of the film that starts from the table's slab in our DFT code (108 atoms): 548 s on 16 vCPUs (Intel Xeon).", "r²SCAN+rVV10 single point of the film that starts from the table's slab in our DFT code (108 atoms): 99 s on 16 vCPUs (Intel Xeon).", "HSE06 band edges of HfGeO₄, at listed points and over the zone, in our DFT code (12 atoms): 15 s on 16 vCPUs (AMD EPYC).", "HSE06 band edges of GeO₂, at listed points and over the zone, in our DFT code (9 atoms): 12 s on 16 vCPUs (Intel Xeon)."]}